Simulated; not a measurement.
{"formula": "SrBOF3", "space_group": "P2_1/c", "property": "dielectric response", "method": {"name": "r²SCAN perturbation theory, at 0 K", "program": "dft", "known_error": "In our tests against measurements, in r²SCAN, electronic permittivities of main-group and closed-shell compounds were typically 4% too high (65 crystals), and static ones under 20 were 4% off (85, mostly measured at room temperature)."}, "notes": ["The indices and the reflectance, at normal incidence, hold well below the gap and above the vibrations, and the polarisability is by Clausius and Mossotti's relation. A single permittivity is a mean over directions, and the single index and the reflectance follow from the mean electronic permittivity. The principal indices are listed lowest first, and the birefringence is their spread.", "Tensors have x along a and y in the plane of a and b, and a Born tensor is that of the atom at its site's listed position, with a row for each direction of the field. An element's sites are numbered in the structure's order.", "The listed frequencies are harmonic, at Γ and transverse, with each degenerate set given once. Stability away from Γ wasn't calculated.", "The remaining notes are on the crystal's structure and ground state.", "The gap of a halide in r²SCAN is typically 25 to 35% too narrow, by our tests."], "values": {"static_permittivity": 9.37, "electronic_permittivity": 2.31, "ionic_permittivity": 7.06, "refractive_index": 1.52, "principal_refractive_indices": [1.511, 1.518, 1.532], "birefringence": 0.02, "reflectance_below_the_gap": 0.043, "electronic_polarisability_Å3_per_formula_unit": 5.04, "static_permittivity_tensor": [[9.31, 0, 1.04], [0, 10.5, 0], [1.04, 0, 8.25]], "electronic_permittivity_tensor": [[2.31, 0, -0.01], [0, 2.28, 0], [-0.01, 0, 2.34]], "born_charges_e": [{"site": "Sr", "mean": 2.5, "tensor": [[2.57, -0.03, -0.04], [-0.1, 2.41, -0.03], [-0.04, -0.03, 2.52]]}, {"site": "B", "mean": 2.38, "tensor": [[2.16, 0, 0.01], [-0.11, 2.37, 0.02], [0.03, 0.21, 2.62]]}, {"site": "O", "mean": -1.58, "tensor": [[-1.12, -0.17, -0.03], [-0.17, -1.53, 0.41], [-0.05, 0.41, -2.08]]}, {"site": "F1", "mean": -1.04, "tensor": [[-0.89, -0.36, 0.14], [-0.32, -1.29, 0.21], [0.13, 0.18, -0.94]]}, {"site": "F2", "mean": -1.22, "tensor": [[-1.3, -0.01, 0.01], [-0.03, -1.16, -0.01], [0.01, 0, -1.21]]}, {"site": "F3", "mean": -1.04, "tensor": [[-1.41, -0.29, -0.09], [-0.28, -0.81, -0.01], [-0.08, 0.04, -0.91]]}], "infrared_active_frequencies_cm-1": [53, 73, 81, 113, 120, 125, 135, 163, 171, 204, 204, 222, 222, 255, 295, 295, 298, 349, 390, 432, 472, 513, 557, 636, 672, 716, 791, 889, 902, 1025, 1111, 1131, 1201], "permittivity_that_each_adds": [0.61, 0.0, 0.94, 0.9, 0.8, 0.7, 0.8, 0.02, 0.09, 0.64, 0.01, 0.01, 0.62, 0.03, 0.02, 0.25, 0.02, 0.0, 0.0, 0.01, 0.0, 0.0, 0.0, 0.03, 0.01, 0.04, 0.0, 0.16, 0.05, 0.03, 0.15, 0.03, 0.06], "other_optical_frequencies_cm-1": [68, 78, 85, 100, 110, 111, 124, 139, 148, 159, 160, 199, 237, 237, 240, 253, 271, 281, 285, 298, 304, 391, 432, 472, 514, 557, 637, 674, 715, 792, 888, 924, 1024, 1111, 1143, 1268], "highest_polar_longitudinal_frequency_cm-1": 1268}, "structure": {"cell": {"a": 4.451, "b": 14.606, "c": 4.268, "beta": 91.28}, "sites": [["Sr", "4e", 0.229, 0.0875, 0.2586], ["B", "4e", 0.267, 0.7069, 0.6694], ["O", "4e", 0.196, 0.7138, 0.3445], ["F", "4e", 0.1248, 0.6244, 0.7772], ["F", "4e", 0.2715, 0.5068, 0.2571], ["F", "4e", 0.4133, 0.1859, 0.7814]], "relaxed_in": "r²SCAN", "starting_structure": "a guess, made by putting other elements into another crystal's structure, and relaxing or resizing it with learned potentials"}, "ground_state": {"method": "r²SCAN", "program": "dft", "energy_above_hull_meV_per_atom": 4, "magnetic_order": "none"}, "notes_on_the_results": {"notes": ["Of the 7.06 that the ions add to the mean permittivity, 0.94 comes from the vibration at 81 cm⁻¹ (kinetic energy 60% Sr and 35% F), 0.90 from that at 113 cm⁻¹ (53% F, 22% Sr and 20% O) and 0.80 from that at 120 cm⁻¹ (47% Sr, 33% F and 14% O). The lowest vibration that adds 0.1 or more is at 53 cm⁻¹ (77% Sr and 21% F), and adds 0.61. The polar vibrations' mean frequency, weighted by what each adds and taken over inverse squares, is 107 cm⁻¹.", "The lowest optical vibration's kinetic energy is 77% Sr and 21% F, and the highest one's 69% B and 29% O.", "The structure's symmetry forbids piezoelectricity."]}, "run_times": {"this_property": ["r²SCAN DFPT Γ-point phonons, permittivity and Born charges with their ground state (24 atoms, 32 k-points, further k-points of its own for the field's response): 33 s on 16 vCPUs (AMD EPYC)."]}}